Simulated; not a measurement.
{"material": "amorphous Ge₁₉Se₆₉.₇Te₁₁.₃", "family": "chalcogenide glasses", "design": {"Ge": 19, "As": 0, "Sb": 0, "Si": 0, "Ga": 0, "chalcogens": {"Se": 86, "Te": 14}}, "nominal_atomic_percent": {"Ge": 19, "Se": 69.66, "Te": 11.34}, "method": "One small cell of this glass, which a learned potential quenched from the melt. r²SCAN-D3 in the DFT code relaxed the atoms without spin, in a cell whose volume the potential had set, and HSE06 was run on the result. A gap lies between a cell's highest filled and lowest empty levels at Γ. The gap without tail states leaves about four orbitals per hundred atoms out of each band. The formation energy is from the elements' crystals, with no correction. The quench is many orders of magnitude faster than any real melt's, and the glass has no hydrogen or pores, so a deposited film may be denser or lighter. This composition may crystallise or unmix when it is really melted. In tests r²SCAN-D3 lowered the potential's resting cells by 20 to 75 meV/atom, so the potential's structures are approximate.", "check_against_measurements": "None of these values has been checked against measurements.", "atoms_in_the_cell": {"Ge": 15, "Se": 55, "Te": 9}, "shows_crystalline_order": false, "formation_energy_ev_per_atom": -0.079, "r2scan_gap_ev": 1.209, "r2scan_gap_without_tail_states_ev": 1.575, "hse06_gap_ev": 1.739, "hse06_gap_without_tail_states_ev": 2.154, "relaxation": {"converged": true, "steps": 35, "energy_change_ev": -3.712, "largest_force_left_ev_per_angstrom": 0.045}, "structure_from_the_learned_potential": {"cubic_cell_side_angstrom": 13.755, "positions_angstrom": {"Ge": [[13.641, 9.798, 10.896], [2.543, 10.804, 3.756], [10.557, 4.395, 9.168], [9.136, 8.859, 5.632], [0.443, 3.707, 1.654], [5.305, 12.053, 10.661], [13.516, 5.344, 6.924], [10.123, 11.36, 4.167], [8.749, 10.952, 10.508], [10.74, 0.174, 2.594], [2.232, 11.814, 8.787], [3.969, 5.197, 11.858], [7.988, 0.628, 11.305], [3.325, 8.907, 10.771], [0.065, 6.61, 3.43]], "Se": [[0.284, 8.559, 2.034], [1.849, 5.168, 2.864], [9.461, 2.182, 2.719], [8.015, 7.087, 4.517], [4.682, 11.131, 4.733], [6.222, 13.316, 12.459], [12.662, 0.647, 1.279], [9.715, 11.896, 1.891], [3.882, 13.434, 9.36], [2.628, 4.237, 8.738], [7.052, 1.467, 9.263], [8.605, 5.687, 1.154], [11.705, 5.085, 11.141], [4.54, 2.931, 2.875], [5.335, 1.911, 6.423], [5.79, 4.69, 3.829], [12.762, 8.557, 9.081], [6.85, 11.169, 9.097], [4.156, 10.632, 12.158], [5.549, 6.467, 7.344], [1.698, 5.217, 12.602], [9.851, 12.93, 11.212], [2.997, 9.572, 8.493], [4.894, 7.113, 10.759], [11.34, 13.273, 4.803], [0.325, 7.31, 5.672], [11.088, 2.072, 9.259], [8.61, 0.864, 7.613], [11.675, 5.621, 3.096], [13.69, 1.851, 3.04], [1.658, 3.011, 13.482], [0.554, 12.03, 10.442], [9.14, 8.248, 7.932], [8.114, 10.987, 5.365], [3.775, 1.632, 4.69], [7.197, 5.83, 13.023], [1.985, 12.612, 2.331], [1.374, 8.286, 11.944], [0.516, 3.249, 6.017], [5.271, 4.683, 0.035], [8.69, 2.448, 12.673], [12.195, 4.786, 0.943], [2.604, 8.793, 2.481], [11.131, 5.267, 7.02], [9.782, 7.678, 11.715], [12.088, 10.467, 12.588], [7.511, 5.182, 7.166], [7.071, 0.394, 5.839], [0.839, 5.977, 8.952], [11.25, 9.328, 4.655], [1.523, 2.284, 7.923], [8.258, 9.409, 12.266], [4.24, 3.357, 10.366], [4.042, 12.635, 1.17], [0.864, 10.619, 5.434]], "Te": [[10.648, 10.155, 8.717], [8.061, 4.928, 9.642], [1.346, 12.856, 6.539], [12.72, 2.707, 11.154], [11.617, 8.151, 13.468], [8.176, 8.003, 2.157], [5.784, 12.718, 3.039], [4.07, 5.789, 5.375], [7.663, 1.462, 1.062]]}}, "structure_relaxed_by_dft": {"cubic_cell_side_angstrom": 13.755, "positions_angstrom": {"Ge": [[0.152, 9.646, 10.932], [2.354, 10.541, 3.931], [10.593, 4.69, 8.769], [8.743, 9.168, 5.337], [0.152, 3.723, 1.346], [5.647, 12.183, 11.005], [0.107, 5.546, 7.244], [10.126, 11.455, 3.806], [8.915, 10.858, 10.322], [10.706, 0.175, 2.207], [2.465, 11.878, 8.99], [3.746, 5.552, 12.19], [8.367, 0.62, 11.439], [3.838, 9.026, 10.924], [13.726, 6.396, 3.581]], "Se": [[13.697, 8.385, 2.255], [1.63, 4.898, 2.751], [9.42, 2.044, 2.886], [7.195, 7.827, 4.163], [4.635, 10.287, 4.545], [6.568, 13.512, 12.747], [12.484, 0.556, 0.664], [9.529, 11.965, 1.555], [3.713, 13.381, 10.341], [3.714, 3.58, 9.119], [7.322, 1.739, 9.582], [8.443, 6.313, 1.201], [12.068, 4.631, 10.648], [4.75, 2.903, 2.691], [4.454, 1.804, 6.33], [6.025, 4.246, 4.001], [13.106, 7.996, 9.402], [6.969, 11.563, 9.158], [5.343, 10.231, 12.321], [5.952, 6.603, 6.886], [1.405, 5.856, 12.616], [10.097, 12.779, 11.183], [3.441, 9.741, 8.708], [4.695, 6.886, 10.46], [11.679, 13.183, 4.253], [0.918, 7.088, 5.637], [10.888, 2.431, 8.041], [7.869, 0.958, 7.443], [11.639, 5.238, 3.607], [0.101, 1.56, 2.286], [0.899, 3.55, 12.858], [0.278, 11.793, 9.929], [8.843, 8.38, 7.572], [8.183, 11.487, 5.186], [3.604, 1.37, 4.262], [7.075, 5.937, 13.149], [2.028, 12.408, 2.517], [1.949, 9.025, 12.348], [0.891, 3.286, 6.965], [4.918, 5.758, 0.469], [9.302, 2.417, 12.696], [11.785, 4.812, 1.282], [2.272, 8.57, 2.602], [11.529, 6.036, 7.042], [10.037, 7.484, 11.459], [12.307, 10.204, 12.589], [6.694, 4.55, 7.945], [5.878, 13.693, 6.775], [1.188, 6.476, 9.131], [10.896, 9.284, 4.316], [1.438, 2.663, 9.127], [8.276, 9.006, 11.771], [4.308, 3.384, 11.348], [3.782, 11.671, 1.121], [0.89, 10.691, 5.808]], "Te": [[10.512, 10.122, 8.432], [8.241, 5.45, 9.705], [1.971, 12.858, 6.621], [11.798, 2.079, 10.41], [11.71, 7.878, 13.371], [7.62, 8.712, 1.82], [5.766, 11.735, 2.748], [4.233, 5.632, 5.357], [7.755, 2.355, 0.988]]}}, "run_times": ["a learned potential's quench at 0.5 K/ps in LAMMPS, 4 melts to a run, 4 runs (399 to 401 atoms): 5,923 to 7,379 s each on 4 vCPUs (AMD EPYC).", "a learned potential's quench of 6 small cells in LAMMPS (79 atoms): 308 s on 4 vCPUs (AMD EPYC).", "r²SCAN-D3 relaxation, 6 runs (79 atoms): 323 to 891 s each on 16 vCPUs (AMD EPYC).", "r²SCAN-D3 single point, 6 runs (79 atoms): 10 to 37 s each on 16 vCPUs (AMD EPYC, Intel Xeon).", "HSE06 single point, 6 runs (79 atoms): 30 to 80 s each on 16 vCPUs (AMD EPYC, Intel Xeon)."]}